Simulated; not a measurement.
{"property": "nucleation of a metal on a surface: a small cluster", "metal": "Ir", "atoms": 3, "substrate": "bare Si(100), with buckled dimers (p(2×2))", "series": ["Ir clusters on bare Si(100), with buckled dimers (p(2×2)), by the number of atoms", "Clusters of 3 atoms on bare Si(100), with buckled dimers (p(2×2)), by the metal", "Clusters of 3 Ir atoms, by the substrate"], "slab": "The slab was cut from the bulk crystal, with 7 atomic layers and an H-capped back. The lowest 2 layers and their H are held. Its cell has 72 atoms. The p(2×2) buckling stands in for the real face's closely related c(4×2).", "method": "Plane-wave PAW DFT, with a dipole correction, a 2×2 k-mesh shifted off Γ and 0.03 eV of Gaussian smearing, from which the energies are extrapolated to none. r²SCAN+rVV10 (cutoff 570 eV) chose the structures. PBEsol (510 eV) and rev-vdW-DF2 (510 eV) relaxed those again wherever they give a value, with no wider search. All are on r²SCAN+rVV10's lattice. In the DFT code each final energy had a search for lower electronic states with collinear spins, which doesn't try every magnetic order. There is no spin–orbit, zero-point or thermal term, and no vibrations were calculated. The free atom is in each method's lowest state, which needn't be the real atom's.", "search": "The learned potentials PET-MAD-S v1.6.0 and PET-OMat-S v1.0.0 (with D3) and a third one relaxed 594 random, grown and altered starts, some of them as deep as the lone adatom, and any that split or came within 4.3 Å of its periodic image was dropped. r²SCAN+rVV10 at 450 eV on a 1×1 k-mesh shifted off Γ began to relax 25 of their low structures, and went on with 5, of which 4 had the full settings. A potential also chose some of the relaxations' steps, but every structure here ends on DFT's own forces (at most 0.06 eV/Å, or 0.08 in the other relaxed methods). PBEsol's values for the lowest cluster of 3 are from another structure, which another search had chosen, and which is 0.37 eV lower in that method. The lone adatom was relaxed from a structure that another search had found.", "definitions": "On the learned potentials most of this metal's clusters break bonds of this surface, so flat and heaped ones aren't compared. The energies are of the lowest structure that was met by relaxing clusters onto the surface, and include any reaction, so the binding against free atoms is only a lower bound. A positive binding is a gain.", "known_errors": "This method missed our own marks against measurements. In r²SCAN+rVV10, dimers' binding on metals had a median error of 47% (0.09 eV; always guessing the measured median gives 34%), too strong in 6 of 14, with the right sign in 10 of 11 changes over 0.1 eV. Lone atoms' binding, nearly all on metals, had a median error of 26% (0.53 eV; always guessing the measured median gives 15%), too strong in 21 of 26, with the right sign in 48 of 62 changes over 0.1 eV. Whether the flat cluster of six is the lower gave the observed wetting in 50 of 59 pairs, and wrongly said 'wets' in 9 and 'does not wet' in 0, while guessing that metals alone are wetted gets 50. No nitride, silica or passivated face was among these. A search of twice the effort from another seed, on 5 random pairs of this sort, ended over 0.1 eV lower for 3 of 10 structures and as much higher for 1 (by at most 0.6 eV, or 4% of that one's binding against free atoms).", "doubts": ["Some of these results are doubtful; see the notes after them."], "energies_eV": {"binding per atom, against lone adatoms": {"r²SCAN+rVV10": 0.32, "PBEsol": 0.7, "rev-vdW-DF2": 0.3}, "energy per atom over the bulk metal": {"r²SCAN+rVV10": -0.15, "PBEsol": -0.37, "rev-vdW-DF2": -0.04}, "binding per atom, against free atoms": {"r²SCAN+rVV10": 7.73, "PBEsol": 8.74, "rev-vdW-DF2": 7.74}}, "agreement_on_the_sign": {"binding per atom, against lone adatoms": "all 3 methods agree"}, "structures_in_r²SCAN+rVV10": {"surface_cell_ang": [[10.87, 0.0], [0.0, 10.87]], "lowest": {"shape": "planar", "distances_between_neighbours_ang": [2.72, 2.79, 2.95], "each_atom's_nearest_in_the_slab_ang": ["Si 2.35, Si 2.36, Si 2.36, Si 2.52, Si 2.55", "Si 2.30, Si 2.35, Si 2.37, Si 2.44, Si 2.52, Si 2.55", "Si 2.34, Si 2.39, Si 2.39, Si 2.41, Si 2.48, Si 2.60"], "heights_over_the_clean_slab's_highest_atom_but_H_ang": [-1.2, -2.02, -1.06], "slab_bonds_parted": {"Si–Si": 7}, "largest_move_of_a_slab_atom_but_H_ang": 1.97, "atoms'_Hirshfeld_moments_muB": [0.1, 0.1, 0.1], "moment_of_the_cell_muB": 1.0, "highest_filled_and_lowest_empty_level_on_the_mesh_from_the_vacuum_eV": [-5.01, -4.76], "binding_within_the_cluster_lifted_off_and_frozen_eV": 5.9, "binding_of_that_frozen_cluster_to_the_slab_eV": 17.28, "distance_to_its_periodic_image_ang": 8.3, "atoms_from_its_middle_ang": ["Ir -1.22 0.93 0.23", "Ir 1.43 0.66 -0.59", "Ir -0.21 -1.59 0.36"], "nearest_slab_atoms_ang": ["Si 2.92 2.34 -1.09", "Si -0.61 -0.40 -1.61", "Si 1.04 0.54 -2.91", "Si -2.85 1.85 -1.21", "Si -2.52 -0.91 0.97", "Si 0.52 2.77 0.02", "Si 0.07 -0.05 2.16", "Si -0.40 -3.70 1.47", "Si 1.66 -3.08 0.70", "Si 3.75 0.27 0.06", "Si 2.10 -0.89 1.31", "Si -1.34 -1.94 2.76"]}}, "lone_adatom": {"binding_against_the_free_atom_eV": {"r²SCAN+rVV10": 7.41, "PBEsol": 8.05, "rev-vdW-DF2": 7.44}, "in_r²SCAN+rVV10": {"each_atom's_nearest_in_the_slab_ang": ["Si 2.24, Si 2.28, Si 2.33, Si 2.35"], "heights_over_the_clean_slab's_highest_atom_but_H_ang": [0.01], "slab_bonds_parted": {"Si–Si": 2}, "largest_move_of_a_slab_atom_but_H_ang": 2.35, "bader_charge_e": -2.0, "atoms'_Hirshfeld_moments_muB": [0.0], "moment_of_the_cell_muB": 1.0, "highest_filled_and_lowest_empty_level_on_the_mesh_from_the_vacuum_eV": [-5.13, -4.68]}}, "free_atom's_unpaired_electrons": {"r²SCAN+rVV10": 3.0, "PBEsol": 3.0, "rev-vdW-DF2": 3.0, "HSE06+D3(BJ)": 3.0}, "bulk_metal_cohesive_energy_eV": {"r²SCAN+rVV10": 7.58, "PBEsol": 8.38, "rev-vdW-DF2": 7.71}, "clean_slab_in_r²SCAN+rVV10": {"band_edges_from_the_vacuum_on_a_2x2_mesh_through_Gamma_eV": [-5.36, -4.98]}, "other_runs": "Those of the lone adatom, the clean slab and the other references are in this pair's record of two atoms, and each smaller cluster's in its own.", "notes_on_the_results": {"doubts": ["Under the lowest cluster of 2, a slab atom over 4.5 Å away moved by 0.4 Å, so its energy may include a change of the surface itself.", "An atom of the lowest cluster of 2 lies 0.7 Å below the slab's highest atom but H, and so in the surface or a hollow of it.", "An atom of the lowest cluster lies 2.0 Å below the slab's highest atom but H, and so in the surface or a hollow of it.", "The cluster that the energies use lies wholly beneath the slab's top layer, so they say nothing of how the metal binds to this surface or wets it.", "No energy in PBEsol is given that would use r²SCAN+rVV10's lowest cluster of 2. ", "On the learned potentials, bonds of the slab parted under 97% of the clusters of four that were let down on it. Such structures are many, so a lower one may well have been missed, for the lone adatom too.", "The program questioned the state or energy of the lone adatom in HSE06+D3(BJ) (dispersion_reference_change), the lowest cluster of 2 in HSE06+D3(BJ) (dispersion_reference_change) and the clean slab in HSE06+D3(BJ) (dispersion_reference_change)."]}, "run_times": ["relaxations with a learned potential, and not DFT, 2 runs (75 atoms): 9 to 23 s each on one shared H100.", "search for a cluster's structures on the learned potential PET-MAD-S v1.6.0 (75 atoms): 1,094 s on 8 vCPUs (AMD EPYC).", "search for a cluster's structures on the learned potential PET-OMat-S v1.0.0 (75 atoms): 695 s on 8 vCPUs (AMD EPYC).", "r²SCAN+rVV10 points of a first look at a cluster, in the DFT code, 6 runs (75 atoms): 119 to 329 s each on 8 vCPUs (AMD EPYC, Intel Xeon).", "r²SCAN+rVV10 points of a first look at a cluster (first steps chosen on PET-OMat-S v1.0.0, corrected to them), in the DFT code, 4 runs (75 atoms): 172 to 335 s each on 8 vCPUs (AMD EPYC, Intel Xeon).", "r²SCAN+rVV10 points of a first look at a cluster (first steps chosen on PET-MAD-S v1.6.0, corrected to them), in the DFT code, 3 runs (75 atoms): 129 to 303 s each on 8 vCPUs (AMD EPYC, Intel Xeon).", "r²SCAN+rVV10 points that relax a cluster (first steps chosen on PET-OMat-S v1.0.0, corrected to them), in the DFT code, 2 runs (75 atoms): 36 to 249 s each on 8 vCPUs (AMD EPYC, Intel Xeon).", "r²SCAN+rVV10 points that relax a cluster (first steps chosen on PET-MAD-S v1.6.0, corrected to them), in the DFT code, 2 runs (75 atoms): 140 to 253 s each on 8 vCPUs (AMD EPYC, Intel Xeon).", "r²SCAN+rVV10 points that relax a cluster, with the search for lower states (first steps chosen on PET-OMat-S v1.0.0, corrected to them), in the DFT code (75 atoms): 365 s on 16 vCPUs (Intel Xeon).", "r²SCAN+rVV10 points that relax a cluster, with the search for lower states (first steps chosen on PET-MAD-S v1.6.0, corrected to them), in the DFT code, 2 runs (75 atoms): 413 to 438 s each on 16 vCPUs (Intel Xeon).", "search for a cluster's structures at the lone adatom's depth, on the learned potential PET-MAD-S v1.6.0, 4 runs (75 atoms): 110 to 222 s each on 16 vCPUs (AMD EPYC, Intel Xeon).", "search for a cluster's structures at the lone adatom's depth, on the learned potential PET-OMat-S v1.0.0, 4 runs (75 atoms): 93 to 141 s each on 16 vCPUs (AMD EPYC, Intel Xeon).", "r²SCAN+rVV10 points of a first look at a cluster (first steps chosen on PET-MAD-S v1.6.0, corrected to them), in the DFT code, 6 runs (75 atoms): 19 to 33 s each on one H100.", "r²SCAN+rVV10 points of a first look at a cluster (first steps chosen on PET-OMat-S v1.0.0, corrected to them), in the DFT code, 6 runs (75 atoms): 17 to 40 s each on one H100.", "r²SCAN+rVV10 points that relax a cluster (first steps chosen on PET-MAD-S v1.6.0, corrected to them), in the DFT code (75 atoms): 17 s on one H100.", "r²SCAN+rVV10 points that relax a cluster, with the search for lower states (first steps chosen on PET-MAD-S v1.6.0, corrected to them), in the DFT code (75 atoms): 40 s on one H100.", "PBEsol points that relax a cluster, with the search for lower states (first steps chosen on PET-MAD-S v1.6.0, corrected to them), in the DFT code (75 atoms): 29 s on one H100.", "rev-vdW-DF2 points that relax a cluster, with the search for lower states (first steps chosen on PET-MAD-S v1.6.0, corrected to them), in the DFT code (75 atoms): 38 s on one H100.", "r²SCAN+rVV10 single points of a cluster lifted off its slab, with the search for lower states, in the DFT code (3 atoms): 29 s on one H100.", "r²SCAN+rVV10 points that relax a cluster, with the search for lower states, in the DFT code (75 atoms): 23 s on one H100."]}